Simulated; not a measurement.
{"formula": "SrLa2IrO6", "space_group": "P2_1/c", "property": "Bader charges", "method": {"name": "r²SCAN, with Bader's analysis of the density", "program": "our DFT code", "known_error": "In our tests on over 100 crystals, our DFT code's and VASP's mean charges of an element differed by 0.01 e in the median, and by about 0.3 e at most, in perchlorates, where our DFT code's match a calculation with all the electrons."}, "notes": ["A Bader charge is not an oxidation state: in a salt it's usually smaller, and in an alloy it also counts how the atoms share the space.", "Our own script averages the atoms' charges, and gives any maximum of the density on a bond between two like atoms of a non-metal or metalloid to those atoms.", "The values leave out spin–orbit coupling.", "The remaining notes are on the crystal's structure and ground state.", "The ground state's band edges weren't searched for again with spin–orbit coupling, so its gap with that may be too wide. The ground state's two gaps alone don't show whether spin–orbit coupling has inverted the bands.", "With spin–orbit coupling a gap in r²SCAN is usually too narrow, unless the bands are inverted, so it needn't be nearer the real one than the gap without.", "The magnetic orders were compared without spin–orbit coupling, which is strong on Ir, and can change which is lowest.", "r²SCAN can choose the wrong magnetic order, or give one to a crystal that really has none."], "caution": "The crystal's structure or ground state is in some doubt; see the notes after the results.", "values": {"mean_charges_e": {"Sr": 1.56, "La": 2.13, "Ir": 1.74, "O": -1.26}, "mean_basin_volumes_Å3": {"La": 18.8, "Sr": 15.3, "Ir": 12.3, "O": 13.5}}, "structure": {"cell": {"a": 5.729, "b": 6.09, "c": 10.166, "beta": 124.54}, "sites": [["La", "4e", 0.2287, 0.0588, 0.7445], ["Sr", "2a", 0, 0, 0], ["Ir", "2d", 0.5, 0, 0.5], ["O", "4e", 0.1578, 0.1684, 0.4495], ["O", "4e", 0.2657, 0.7224, 0.4259], ["O", "4e", 0.4006, 0.0655, 0.2737]], "relaxed_in": "r²SCAN", "starting_structure": "a guess, made by putting other elements into a known structure and scaling its cell"}, "ground_state": {"method": "r²SCAN", "program": "our DFT code", "energy_above_hull_meV_per_atom": 75, "magnetic_order": "antiferromagnetic"}, "notes_on_the_results": {"notes": ["The remaining notes are on the crystal's structure and ground state.", "Without a U, the gap in r²SCAN of a compound with moments on an open d shell can be several times too narrow.", "Spin–orbit coupling takes the ground state's largest spin moment from 0.49 to 0.26 μB."]}, "run_times": {"this_property": ["Our DFT code, r²SCAN single point with Bader charges (40 atoms, 72 k-points, spin-polarised): 2.5 min on 16 vCPUs (AMD EPYC)."]}}